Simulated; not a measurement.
{"series": "Selective deposition: Ru(tmm)(CO)₃ [tricarbonyl(trimethylenemethane)ruthenium] on a layer of each inhibitor on bare Cu(111)", "what_changes": "the inhibitor", "about": "These values are gathered from the members' own records, and the series may have further members that aren't given here. A pair of members is compared in the methods that have both. The methods disagree on it if two put it in opposite orders, each by more than any stated margin, and it's otherwise too close to tell if one is within that margin. Signs are counted likewise. A percentage is null where the mean size is within the margin. Agreement between methods doesn't show that they're right.", "quantities": [{"quantity": "the whole precursor's adsorption energy on the full layer, in eV", "methods_and_checks": ["Plane-wave PAW DFT on slabs in the DFT code. Learned potentials proposed the structures, r²SCAN+rVV10 converged them, and any other method is a single point on those. Energies have no zero-point terms. Each member has the fastest of its searched reactions, by transition-state theory at 250 °C and 10 Pa, so the sort can change along the series. A product can fall back until its by-product leaves, or until a further step uses it up, which is assumed to take a second. An H atom that splits off an arriving molecule on a metal is assumed not to return. The layer is one packing in a small periodic cell, on an ideal slab, and a missing molecule repeats in every cell. A real layer has a range of gaps, and boundaries and dirt, and can spread aside to make room. A co-reactant can also change it, as by hydrolysing a silane's remaining ligands. So these numbers don't say whether a real film grows. No barrier in a layer has been checked against a measurement. Forty cases on layers were searched again, from another seed and with twice the effort. In r²SCAN+rVV10, 76 bound states moved by 0.06 eV on average (5% of the binding), and three were lower by 0.2 to 0.9 eV. 126 reactions' tops moved by 0.15 eV (13% of their mean distance from the gas's level): 12 were lower by 0.2 to 1.3 eV, and 14 higher by 0.2 to 1.0. So the fastest rate at 250 °C moved over a hundredfold on 17 of 75 faces. Both searches share their potentials and their rules for sites, and can miss the same path. These are calculated steps on ideal slabs, and no forecast of whether or where a film grows, even where the methods agree. A rule that we built on such steps called 22 of 50 published cases of selective deposition rightly (44%), where always saying “no selectivity” gets 25."], "members": [{"member": "AcOH [acetic acid]", "r²SCAN+rVV10": -0.35, "rev-vdW-DF2": -0.28, "optB88-vdW": -0.45}, {"member": "BuCHCH₂ [1-hexene]", "r²SCAN+rVV10": -0.75, "rev-vdW-DF2": -0.63, "optB88-vdW": -0.91}, {"member": "CF₃COOH [trifluoroacetic acid]", "r²SCAN+rVV10": -0.34, "rev-vdW-DF2": -0.26, "optB88-vdW": -0.44}, {"member": "EtI [iodoethane]", "r²SCAN+rVV10": -0.47, "rev-vdW-DF2": -0.36, "optB88-vdW": -0.53}, {"member": "EtOH [ethanol]", "r²SCAN+rVV10": -0.39, "rev-vdW-DF2": -0.3, "optB88-vdW": -0.49}, {"member": "Et₂S [diethyl sulfide]", "r²SCAN+rVV10": -0.4, "rev-vdW-DF2": -0.32, "optB88-vdW": -0.5}, {"member": "HCOOH [formic acid]", "r²SCAN+rVV10": -0.55, "rev-vdW-DF2": -0.44, "optB88-vdW": -0.62}, {"member": "Hacac [acetylacetone (enol)]", "note": "It binds more strongly beyond a barrier to its entry.", "r²SCAN+rVV10": -0.4, "rev-vdW-DF2": -0.31, "optB88-vdW": -0.5}, {"member": "IMe [1,3-dimethylimidazol-2-ylidene]", "r²SCAN+rVV10": -0.48, "rev-vdW-DF2": -0.37, "optB88-vdW": -0.61}, {"member": "IiPr [1,3-diisopropylimidazol-2-ylidene]", "r²SCAN+rVV10": -0.48, "rev-vdW-DF2": -0.4, "optB88-vdW": -0.64}, {"member": "MeSH [methanethiol]", "r²SCAN+rVV10": -0.5, "rev-vdW-DF2": -0.47, "optB88-vdW": -0.68}, {"member": "MeSO₃H [methanesulfonic acid]", "r²SCAN+rVV10": -0.5, "rev-vdW-DF2": -0.42, "optB88-vdW": -0.6}, {"member": "Si(nPr)Cl₃ [trichloro(propyl)silane]", "r²SCAN+rVV10": -0.56, "rev-vdW-DF2": -0.47, "optB88-vdW": -0.68}, {"member": "SiMe₂(nOct)(NMe₂) [(dimethylamino)dimethyl(octyl)silane]", "r²SCAN+rVV10": -0.59, "rev-vdW-DF2": -0.51, "optB88-vdW": -0.75}, {"member": "hexyne [3-hexyne]", "r²SCAN+rVV10": -0.49, "rev-vdW-DF2": -0.37, "optB88-vdW": -0.61}, {"member": "iPrOH [isopropanol]", "r²SCAN+rVV10": -0.5, "rev-vdW-DF2": -0.42, "optB88-vdW": -0.67}, {"member": "pyridine", "r²SCAN+rVV10": -0.5, "rev-vdW-DF2": -0.43, "optB88-vdW": -0.61}, {"member": "tBuCOOH [pivalic acid]", "r²SCAN+rVV10": -0.46, "rev-vdW-DF2": -0.4, "optB88-vdW": -0.6}, {"member": "toluidine [p-toluidine]", "r²SCAN+rVV10": -0.43, "rev-vdW-DF2": -0.36, "optB88-vdW": -0.56}, {"member": "triazole [1,2,4-triazole]", "r²SCAN+rVV10": -0.46, "rev-vdW-DF2": -0.41, "optB88-vdW": -0.58}]}, {"quantity": "the energy of the fastest reaction's top on the full layer, from the reactants, in eV"}, {"quantity": "the whole precursor's adsorption energy on the layer with one molecule missing, in eV", "methods_and_checks": ["Plane-wave PAW DFT on slabs in the DFT code. Learned potentials proposed the structures, r²SCAN+rVV10 converged them, and any other method is a single point on those. Energies have no zero-point terms. Each member has the fastest of its searched reactions, by transition-state theory at 250 °C and 10 Pa, so the sort can change along the series. A product can fall back until its by-product leaves, or until a further step uses it up, which is assumed to take a second. An H atom that splits off an arriving molecule on a metal is assumed not to return. The layer is one packing in a small periodic cell, on an ideal slab, and a missing molecule repeats in every cell. A real layer has a range of gaps, and boundaries and dirt, and can spread aside to make room. A co-reactant can also change it, as by hydrolysing a silane's remaining ligands. So these numbers don't say whether a real film grows. No barrier in a layer has been checked against a measurement. Forty cases on layers were searched again, from another seed and with twice the effort. In r²SCAN+rVV10, 76 bound states moved by 0.06 eV on average (5% of the binding), and three were lower by 0.2 to 0.9 eV. 126 reactions' tops moved by 0.15 eV (13% of their mean distance from the gas's level): 12 were lower by 0.2 to 1.3 eV, and 14 higher by 0.2 to 1.0. So the fastest rate at 250 °C moved over a hundredfold on 17 of 75 faces. Both searches share their potentials and their rules for sites, and can miss the same path. These are calculated steps on ideal slabs, and no forecast of whether or where a film grows, even where the methods agree. A rule that we built on such steps called 22 of 50 published cases of selective deposition rightly (44%), where always saying “no selectivity” gets 25."], "members": [{"member": "AcOH [acetic acid]", "r²SCAN+rVV10": -0.5, "rev-vdW-DF2": -0.35, "optB88-vdW": -0.6}, {"member": "BuCHCH₂ [1-hexene]", "r²SCAN+rVV10": -1.08, "rev-vdW-DF2": -0.45, "optB88-vdW": -0.54}, {"member": "CF₃COOH [trifluoroacetic acid]", "r²SCAN+rVV10": -0.67, "rev-vdW-DF2": -0.53, "optB88-vdW": -0.85}, {"member": "EtI [iodoethane]", "r²SCAN+rVV10": -0.78, "rev-vdW-DF2": -0.62, "optB88-vdW": -0.84}, {"member": "EtOH [ethanol]", "r²SCAN+rVV10": -0.61, "rev-vdW-DF2": -0.46, "optB88-vdW": -0.76}, {"member": "Et₂S [diethyl sulfide]", "r²SCAN+rVV10": -0.88, "rev-vdW-DF2": -0.22, "optB88-vdW": -0.27}, {"member": "HCOOH [formic acid]", "rev-vdW-DF2": -0.64, "optB88-vdW": -0.89}, {"member": "Hacac [acetylacetone (enol)]", "r²SCAN+rVV10": -1.08, "rev-vdW-DF2": -0.47, "optB88-vdW": -0.58}, {"member": "IMe [1,3-dimethylimidazol-2-ylidene]", "r²SCAN+rVV10": -0.58, "rev-vdW-DF2": -0.42, "optB88-vdW": -0.68}, {"member": "IiPr [1,3-diisopropylimidazol-2-ylidene]", "r²SCAN+rVV10": -1.12, "rev-vdW-DF2": -0.5, "optB88-vdW": -0.56}, {"member": "MeSH [methanethiol]", "r²SCAN+rVV10": -0.82, "rev-vdW-DF2": -0.71, "optB88-vdW": -0.93}, {"member": "MeSO₃H [methanesulfonic acid]", "r²SCAN+rVV10": -0.63, "rev-vdW-DF2": -0.44, "optB88-vdW": -0.75}, {"member": "Si(nPr)Cl₃ [trichloro(propyl)silane]", "r²SCAN+rVV10": -1.22, "rev-vdW-DF2": -0.57, "optB88-vdW": -0.64}, {"member": "SiMe₂(nOct)(NMe₂) [(dimethylamino)dimethyl(octyl)silane]", "r²SCAN+rVV10": -1.25, "rev-vdW-DF2": -0.63, "optB88-vdW": -0.71}, {"member": "hexyne [3-hexyne]", "r²SCAN+rVV10": -0.53, "rev-vdW-DF2": 0.03, "optB88-vdW": -0.08}, {"member": "iPrOH [isopropanol]", "note": "It binds more strongly beyond a barrier to its entry.", "r²SCAN+rVV10": -0.36, "rev-vdW-DF2": 0.17, "optB88-vdW": 0.03}, {"member": "pyridine", "r²SCAN+rVV10": -0.59, "rev-vdW-DF2": -0.49, "optB88-vdW": -0.75}, {"member": "tBuCOOH [pivalic acid]", "r²SCAN+rVV10": -1.16, "rev-vdW-DF2": -0.32, "optB88-vdW": -0.47}, {"member": "toluidine [p-toluidine]", "r²SCAN+rVV10": -0.63, "rev-vdW-DF2": -0.54}, {"member": "triazole [1,2,4-triazole]", "r²SCAN+rVV10": -0.61, "rev-vdW-DF2": -0.43, "optB88-vdW": -0.72}]}, {"quantity": "the energy of the fastest reaction's top on the layer with one molecule missing, from the reactants, in eV"}]}